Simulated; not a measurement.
{"series": "OH replaced by F, on amorphous Si₂N₂O with 1.7 NH₂, 3.4 OH and 3.4 NH per nm²", "what_changes": "the coverage", "about": "These values are gathered from the members' own records, and the series may have further members that aren't given here. A pair of members is compared in the methods that have both. The methods disagree on it if two put it in opposite orders, each by more than any stated margin, and it's otherwise too close to tell if one is within that margin. Signs are counted likewise. A percentage is null where the mean size is within the margin. Agreement between methods doesn't show that they're right.", "quantities": [{"quantity": "the mean energy of OH(surface) + HF(g) → F(surface) + H₂O(g), in eV"}, {"quantity": "the rise of the vacuum level over the slab's inside, in eV", "methods_and_checks": ["r²SCAN+rVV10, on the lowest structures that a search on learned potentials and DFT's relaxations found. A mean or a change counts from the starting surface. RPBE, rev-vdW-DF2 and HSE06 are single points on the r²SCAN+rVV10 structures and lattice, and of those only rev-vdW-DF2 has dispersion. The cell keeps the untreated lattice, so a modified layer can be strained. Energies have no zero-point, thermal or spin–orbit terms, and none is a barrier. These values haven't been checked against measurements. A rebuilt layer's shift of levels depends on the structure that its search ended in, which all the methods share. In 76 such layers a second search moved it by a mean 22% (0.24 eV) in r²SCAN+rVV10, and by up to 2 eV, with a change of sign. It moved 78 plain overlayers' shifts by a mean 4%, and seven of those by 0.05 to 0.5 eV."], "members": [{"member": "0.8 per nm²", "note": "Its own record lists a doubt.", "RPBE": -0.12, "rev-vdW-DF2": -0.12, "HSE06": -0.12}, {"member": "1.7 per nm²", "note": "Its own record lists a doubt.", "r²SCAN+rVV10": 0.04, "RPBE": 0.04, "rev-vdW-DF2": 0.04, "HSE06": 0.05}, {"member": "2.5 per nm²", "note": "Its own record lists a doubt.", "r²SCAN+rVV10": 0.1, "RPBE": 0.1, "rev-vdW-DF2": 0.1, "HSE06": 0.11}, {"member": "3.4 per nm²", "note": "Its own record lists a doubt.", "r²SCAN+rVV10": 0.02, "RPBE": 0.02, "rev-vdW-DF2": 0.01, "HSE06": 0.03}]}, {"quantity": "the mean energy of OH(surface) + HF(g) → F(surface) + H₂O(g), with the RPA, in eV"}]}